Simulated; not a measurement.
{"series": "Single impacts of Ar at 25 eV on Cu(111), along the normal, aimed at a point 0.1 Å from the highest atom of the first element in the host's formula", "what_changes": "the surface's ending or coverage, and with it the atoms at the aim", "about": "These values are gathered from the members' own records, and the series may have further members that aren't given here. A pair of members is compared in the methods that have both. The methods disagree on it if two put it in opposite orders, each by more than any stated margin, and it's otherwise too close to tell if one is within that margin. Signs are counted likewise. A percentage is null where the mean size is within the margin. Agreement between methods doesn't show that they're right.", "quantities": [{"quantity": "the share of its energy that the projectile takes away, in %", "methods_and_checks": [{"for": ["bare Cu(111)"], "about": "Each value is from one trajectory of a neutral atom into a slab at rest, by Born–Oppenheimer dynamics in VASP in the functional that is named. In r²SCAN this method passed our check against measured scattering and trapping of noble gases on Pt and W, which doesn't test damage or sputtering. The periodic cells are small, which can change what leaves and the damage. Such cells were tested against much larger ones with Ar, on a learned potential. Where either cell lost an atom off its top, both lost as many in about 70%. The counts of broken bonds differed by 28% of their mean. Bonds are judged by distance."}, {"for": ["bare Cu(111), after adding 9.1 Cl per nm²"], "about": "Each value is from one trajectory of a neutral atom into a slab at rest, by Born–Oppenheimer dynamics in VASP in the functional that is named. It hasn't been checked against measurements. The periodic cells are small, which can change what leaves and the damage. Such cells were tested against much larger ones with Ar, on a learned potential. Where either cell lost an atom off its top, both lost as many in about 70%. The counts of broken bonds differed by 28% of their mean. Bonds are judged by distance."}], "members": [{"member": "bare Cu(111)", "note": "In r²SCAN: The Ar is reflected, and keeps 3.28 eV (13.1% of its energy). Nothing else leaves within 538 fs. No bond is left broken or new. Its own record lists a doubt.", "r²SCAN": 13.1}, {"member": "bare Cu(111), after adding 9.1 Cl per nm²", "note": "In r²SCAN: The Ar is reflected, and keeps 0.86 eV (3.5% of its energy). Nothing else leaves within 551 fs. Its own record lists a doubt.", "r²SCAN": 3.5}]}, {"quantity": "the projectile's greatest depth beneath the top layer of Cu atoms, in Å", "methods_and_checks": [{"for": ["bare Cu(111)"], "about": "Each value is from one trajectory of a neutral atom into a slab at rest, by Born–Oppenheimer dynamics in VASP in the functional that is named. In r²SCAN this method passed our check against measured scattering and trapping of noble gases on Pt and W, which doesn't test damage or sputtering. That layer's height is the one above which the slab at rest has about one such atom per 30 Å²."}, {"for": ["bare Cu(111), after adding 9.1 Cl per nm²"], "about": "Each value is from one trajectory of a neutral atom into a slab at rest, by Born–Oppenheimer dynamics in VASP in the functional that is named. It hasn't been checked against measurements. That layer's height is the one above which the slab at rest has about one such atom per 30 Å²."}], "members": [{"member": "bare Cu(111)", "note": "Its highest Cu, which is bonded to 9 Cu, lies 0.0 Å above that layer, and its highest atom of any kind 0.0 Å. Its own record lists a doubt.", "r²SCAN": -1.22}, {"member": "bare Cu(111), after adding 9.1 Cl per nm²", "note": "Its highest Cu, which is bonded to 9 Cu and 3 Cl, lies 0.2 Å above that layer, and its highest atom of any kind 1.8 Å. Its own record lists a doubt.", "r²SCAN": -1.62}]}, {"quantity": "the greatest kinetic energy of any of the slab's atoms, in eV", "methods_and_checks": [{"for": ["bare Cu(111)"], "about": "Each value is from one trajectory of a neutral atom into a slab at rest, by Born–Oppenheimer dynamics in VASP in the functional that is named. In r²SCAN this method passed our check against measured scattering and trapping of noble gases on Pt and W, which doesn't test damage or sputtering."}, {"for": ["bare Cu(111), after adding 9.1 Cl per nm²"], "about": "Each value is from one trajectory of a neutral atom into a slab at rest, by Born–Oppenheimer dynamics in VASP in the functional that is named. It hasn't been checked against measurements."}], "members": [{"member": "bare Cu(111)", "note": "Its own record lists a doubt.", "r²SCAN": 18.47}, {"member": "bare Cu(111), after adding 9.1 Cl per nm²", "note": "Its own record lists a doubt.", "r²SCAN": 7.75}]}, {"quantity": "the potential energy at the step with the greatest force on the projectile, in eV", "methods_and_checks": ["Single points in VASP on structures from one r²SCAN trajectory for each member, counted from the slab at rest and the projectile far away. All the methods share those structures, and what an impact leaves is partly chance, so their agreement doesn't make a jump between members a trend. No such energy has been checked against a measurement."], "members": [{"member": "bare Cu(111)", "note": "Its own record lists a doubt.", "r²SCAN": 16.06, "r²SCAN+rVV10": 15.86, "PBEsol": 15.45, "RPBE": 16.99}, {"member": "bare Cu(111), after adding 9.1 Cl per nm²", "note": "Its own record lists a doubt.", "r²SCAN": 11.89, "r²SCAN+rVV10": 11.64, "PBEsol": 10.91, "RPBE": 12.97}], "agreement": {"margin": 0.2, "all methods": {"on_each_member's_sign": {"agree": 2, "disagree": 0}, "on_each_pair's_order": {"agree": 1, "disagree": 0}}, "r²SCAN+rVV10 against r²SCAN": {"on_each_member's_sign": {"agree": 2, "disagree": 0}, "on_each_pair's_order": {"agree": 1, "disagree": 0}, "mean_difference": -0.225, "mean_absolute_difference_as_percent_of_the_mean_size": 1.6, "mean_absolute_difference_in_changes_between_members_as_percent_of_their_mean_size": 1.2}, "PBEsol against r²SCAN": {"on_each_member's_sign": {"agree": 2, "disagree": 0}, "on_each_pair's_order": {"agree": 1, "disagree": 0}, "mean_difference": -0.795, "mean_absolute_difference_as_percent_of_the_mean_size": 5.7, "mean_absolute_difference_in_changes_between_members_as_percent_of_their_mean_size": 8.9}, "RPBE against r²SCAN": {"on_each_member's_sign": {"agree": 2, "disagree": 0}, "on_each_pair's_order": {"agree": 1, "disagree": 0}, "mean_difference": 1.0, "mean_absolute_difference_as_percent_of_the_mean_size": 7.2, "mean_absolute_difference_in_changes_between_members_as_percent_of_their_mean_size": 3.6}}}]}